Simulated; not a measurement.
{"series": "Ta clusters on monolayer MoS₂", "what_changes": "the number of atoms", "about": "These values are gathered from the members' own records, and the series may have further members that aren't given here. A pair of members is compared in the methods that have both. The methods disagree on it if two put it in opposite orders, each by more than any stated margin, and it's otherwise too close to tell if one is within that margin. Signs are counted likewise. A percentage is null where the mean size is within the margin. Agreement between methods doesn't show that they're right.", "quantities": [{"quantity": "heaped less flat, for the whole cluster (positive if flat is lower), in eV", "methods_and_checks": ["Slab DFT in our DFT code, on the lowest flat and heaped clusters that a search with learned potentials and DFT found. Each semilocal method relaxed those, and any hybrid's or VASP's values are single points. A positive binding is a gain. One that breaks or much stretches a bond of the slab counts as reacted, and is used only where no other was found, or where most clusters react. A cluster is heaped if an atom sits on top of others, or stands over 1.2 Å above one and clearly further from the slab, so an upright one counts. Any other is called flat, and can be tilted, puckered or even three-dimensional. Either may be a saddle. This method missed our own marks against measurements. In r²SCAN+rVV10, dimers' binding on metals had a median error of 47% (0.09 eV; always guessing the measured median gives 34%), too strong in 6 of 14, with the right sign in 10 of 11 changes over 0.1 eV. Lone atoms' binding, nearly all on metals, had a median error of 26% (0.53 eV; always guessing the measured median gives 15%), too strong in 21 of 26, with the right sign in 48 of 62 changes over 0.1 eV. Whether the flat cluster of six is the lower gave the observed wetting in 50 of 59 pairs, and wrongly said 'wets' in 9 and 'does not wet' in 0, while guessing that metals alone are wetted gets 50. No nitride, silica or passivated face was among these. The search can miss a form's lowest cluster, and the slab, its mesh or a sheet's cell can be too small. A search of twice the effort from another seed, on 25 random pairs whose surface mostly stays intact, ended over 0.1 eV lower for 8 of 129 structures and as much higher for 1 (by at most 1.2 eV, or 11% of that one's binding against free atoms). It found 6 forms that the first hadn't, and missed 3. With a denser mesh (and a metal one layer thicker) or a wider sheet, the binding per atom of 12 clusters of four against free atoms moved by at most 0.09 eV (2%). Heaped less flat moved by at most 0.11 eV (10% of its mean size), but for one case whose new search missed the lowest heap, by 2.0 eV."], "members": [{"member": "3 atoms", "note": "A reacted structure lies 3.9 eV lower in r²SCAN+rVV10. Its own record lists doubts.", "r²SCAN+rVV10": 1.71, "PBEsol": 1.79, "rev-vdW-DF2": 1.43}, {"member": "4 atoms", "note": "A reacted structure lies 5.0 eV lower in r²SCAN+rVV10. Its own record lists doubts.", "r²SCAN+rVV10": -1.41, "PBEsol": -1.24, "rev-vdW-DF2": -1.47, "HSE06+D3(BJ)": -1.44}, {"member": "5 atoms", "note": "A reacted structure lies 5.1 eV lower in r²SCAN+rVV10. Its own record lists doubts.", "r²SCAN+rVV10": -1.25, "PBEsol": -1.26, "rev-vdW-DF2": -1.73}, {"member": "6 atoms", "note": "A reacted structure lies 2.0 eV lower in r²SCAN+rVV10. Its own record lists doubts.", "r²SCAN+rVV10": -2.63, "PBEsol": -2.41, "rev-vdW-DF2": -2.77, "HSE06+D3(BJ)": -2.17}], "agreement": {"margin": 0.05, "all methods": {"on_each_member's_sign": {"agree": 4, "disagree": 0}, "on_each_pair's_order": {"agree": 5, "disagree": 1}}, "PBEsol against r²SCAN+rVV10": {"on_each_member's_sign": {"agree": 4, "disagree": 0}, "on_each_pair's_order": {"agree": 5, "disagree": 0, "too_close_to_tell": 1}, "mean_difference": 0.115, "mean_absolute_difference_as_percent_of_the_mean_size": 6.9, "mean_absolute_difference_in_changes_between_members_as_percent_of_their_mean_size": 5.9}, "rev-vdW-DF2 against r²SCAN+rVV10": {"on_each_member's_sign": {"agree": 4, "disagree": 0}, "on_each_pair's_order": {"agree": 5, "disagree": 1}, "mean_difference": -0.24, "mean_absolute_difference_as_percent_of_the_mean_size": 13.7, "mean_absolute_difference_in_changes_between_members_as_percent_of_their_mean_size": 10.6}, "HSE06+D3(BJ) against r²SCAN+rVV10": {"on_each_member's_sign": {"agree": 2, "disagree": 0}, "on_each_pair's_order": {"agree": 1, "disagree": 0}, "mean_difference": 0.215, "mean_absolute_difference_as_percent_of_the_mean_size": 12.1, "mean_absolute_difference_in_changes_between_members_as_percent_of_their_mean_size": 40.2}}}, {"quantity": "energy per atom over the bulk metal, in eV", "methods_and_checks": ["Slab DFT in our DFT code, on the lowest flat and heaped clusters that a search with learned potentials and DFT found. Each semilocal method relaxed those, and any hybrid's or VASP's values are single points. A positive binding is a gain. One that breaks or much stretches a bond of the slab counts as reacted, and is used only where no other was found, or where most clusters react. A cluster is heaped if an atom sits on top of others, or stands over 1.2 Å above one and clearly further from the slab, so an upright one counts. Any other is called flat, and can be tilted, puckered or even three-dimensional. Either may be a saddle. This method missed our own marks against measurements. In r²SCAN+rVV10, dimers' binding on metals had a median error of 47% (0.09 eV; always guessing the measured median gives 34%), too strong in 6 of 14, with the right sign in 10 of 11 changes over 0.1 eV. Lone atoms' binding, nearly all on metals, had a median error of 26% (0.53 eV; always guessing the measured median gives 15%), too strong in 21 of 26, with the right sign in 48 of 62 changes over 0.1 eV. Whether the flat cluster of six is the lower gave the observed wetting in 50 of 59 pairs, and wrongly said 'wets' in 9 and 'does not wet' in 0, while guessing that metals alone are wetted gets 50. No nitride, silica or passivated face was among these. The search can miss a form's lowest cluster, and the slab, its mesh or a sheet's cell can be too small. A search of twice the effort from another seed, on 25 random pairs whose surface mostly stays intact, ended over 0.1 eV lower for 8 of 129 structures and as much higher for 1 (by at most 1.2 eV, or 11% of that one's binding against free atoms). It found 6 forms that the first hadn't, and missed 3. With a denser mesh (and a metal one layer thicker) or a wider sheet, the binding per atom of 12 clusters of four against free atoms moved by at most 0.09 eV (2%). Heaped less flat moved by at most 0.11 eV (10% of its mean size), but for one case whose new search missed the lowest heap, by 2.0 eV."], "members": [{"member": "3 atoms", "note": "A reacted structure lies 3.9 eV lower in r²SCAN+rVV10. Its own record lists doubts.", "r²SCAN+rVV10": 3.19, "PBEsol": 3.11, "rev-vdW-DF2": 3.09}, {"member": "4 atoms", "note": "A reacted structure lies 5.0 eV lower in r²SCAN+rVV10. Its own record lists doubts.", "r²SCAN+rVV10": 2.89, "PBEsol": 2.81, "rev-vdW-DF2": 2.74}, {"member": "5 atoms", "note": "A reacted structure lies 5.1 eV lower in r²SCAN+rVV10. Its own record lists doubts.", "r²SCAN+rVV10": 2.81, "PBEsol": 2.68, "rev-vdW-DF2": 2.6}, {"member": "6 atoms", "note": "A reacted structure lies 2.0 eV lower in r²SCAN+rVV10. Its own record lists doubts.", "r²SCAN+rVV10": 2.54, "PBEsol": 2.43, "rev-vdW-DF2": 2.39}], "agreement": {"margin": 0.04, "all methods": {"on_each_member's_sign": {"agree": 4, "disagree": 0}, "on_each_pair's_order": {"agree": 6, "disagree": 0}}, "PBEsol against r²SCAN+rVV10": {"on_each_member's_sign": {"agree": 4, "disagree": 0}, "on_each_pair's_order": {"agree": 6, "disagree": 0}, "mean_difference": -0.1, "mean_absolute_difference_as_percent_of_the_mean_size": 3.5, "mean_absolute_difference_in_changes_between_members_as_percent_of_their_mean_size": 8.9}, "rev-vdW-DF2 against r²SCAN+rVV10": {"on_each_member's_sign": {"agree": 4, "disagree": 0}, "on_each_pair's_order": {"agree": 6, "disagree": 0}, "mean_difference": -0.152, "mean_absolute_difference_as_percent_of_the_mean_size": 5.3, "mean_absolute_difference_in_changes_between_members_as_percent_of_their_mean_size": 16.3}}}, {"quantity": "binding of the last atom, against a lone adatom, in eV", "methods_and_checks": ["Slab DFT in our DFT code, on the lowest flat and heaped clusters that a search with learned potentials and DFT found. Each semilocal method relaxed those, and any hybrid's or VASP's values are single points. A positive binding is a gain. One that breaks or much stretches a bond of the slab counts as reacted, and is used only where no other was found, or where most clusters react. A cluster is heaped if an atom sits on top of others, or stands over 1.2 Å above one and clearly further from the slab, so an upright one counts. Any other is called flat, and can be tilted, puckered or even three-dimensional. Either may be a saddle. This method missed our own marks against measurements. In r²SCAN+rVV10, dimers' binding on metals had a median error of 47% (0.09 eV; always guessing the measured median gives 34%), too strong in 6 of 14, with the right sign in 10 of 11 changes over 0.1 eV. Lone atoms' binding, nearly all on metals, had a median error of 26% (0.53 eV; always guessing the measured median gives 15%), too strong in 21 of 26, with the right sign in 48 of 62 changes over 0.1 eV. Whether the flat cluster of six is the lower gave the observed wetting in 50 of 59 pairs, and wrongly said 'wets' in 9 and 'does not wet' in 0, while guessing that metals alone are wetted gets 50. No nitride, silica or passivated face was among these. The search can miss a form's lowest cluster, and the slab, its mesh or a sheet's cell can be too small. A search of twice the effort from another seed, on 25 random pairs whose surface mostly stays intact, ended over 0.1 eV lower for 8 of 129 structures and as much higher for 1 (by at most 1.2 eV, or 11% of that one's binding against free atoms). It found 6 forms that the first hadn't, and missed 3. With a denser mesh (and a metal one layer thicker) or a wider sheet, the binding per atom of 12 clusters of four against free atoms moved by at most 0.09 eV (2%). Heaped less flat moved by at most 0.11 eV (10% of its mean size), but for one case whose new search missed the lowest heap, by 2.0 eV."], "members": [{"member": "4 atoms", "note": "A reacted structure lies 5.0 eV lower in r²SCAN+rVV10. Its own record lists doubts.", "r²SCAN+rVV10": 3.22, "PBEsol": 3.36, "rev-vdW-DF2": 3.41}, {"member": "5 atoms", "note": "A reacted structure lies 5.1 eV lower in r²SCAN+rVV10. Its own record lists doubts.", "r²SCAN+rVV10": 2.75, "PBEsol": 3.11, "rev-vdW-DF2": 3.11}, {"member": "6 atoms", "note": "A reacted structure lies 2.0 eV lower in r²SCAN+rVV10. Its own record lists doubts.", "r²SCAN+rVV10": 3.99, "PBEsol": 4.07, "rev-vdW-DF2": 3.76}], "agreement": {"margin": 0.05, "all methods": {"on_each_member's_sign": {"agree": 3, "disagree": 0}, "on_each_pair's_order": {"agree": 3, "disagree": 0}}, "PBEsol against r²SCAN+rVV10": {"on_each_member's_sign": {"agree": 3, "disagree": 0}, "on_each_pair's_order": {"agree": 3, "disagree": 0}, "mean_difference": 0.193, "mean_absolute_difference_as_percent_of_the_mean_size": 5.8, "mean_absolute_difference_in_changes_between_members_as_percent_of_their_mean_size": 22.6}, "rev-vdW-DF2 against r²SCAN+rVV10": {"on_each_member's_sign": {"agree": 3, "disagree": 0}, "on_each_pair's_order": {"agree": 3, "disagree": 0}, "mean_difference": 0.107, "mean_absolute_difference_as_percent_of_the_mean_size": 7.8, "mean_absolute_difference_in_changes_between_members_as_percent_of_their_mean_size": 47.6}}}]}